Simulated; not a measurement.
{"series": "Substitutional P at the 1/2⟨110⟩ edge dislocation in fcc elements", "what_changes": "the host", "about": "These values are gathered from the members' own records, and the series may have further members that aren't given here. A pair of members is compared in the methods that have both. The methods disagree on it if two put it in opposite orders, each by more than any stated margin, and it's otherwise too close to tell if one is within that margin. Signs are counted likewise. A percentage is null where the mean size is within the margin. Agreement between methods doesn't show that they're right.", "quantities": [{"quantity": "the binding energy at the best place found, in eV (positive for attraction)", "methods_and_checks": ["Plane-wave PAW DFT, on periodic arrays of dislocations 1 to 4 nm apart. PBEsol relaxed the structures, or RPBE those of Fe, Co and Ni, and the other methods are single points. This kind of calculation narrowly missed its check against measurements. r²SCAN gave 9 of 13 bindings within a factor of 1.5 (median error 18%), while H in Al, N in Fe, O in Ta and Ag in Al were 36 to 70% too weak. Differences between like cases had 13 of 16 signs right, but a median error of 53%, where 50% was allowed. That covers only the hosts Al, Fe, Ni, Cu, Ag, Ta and W."], "members": [{"member": "Al", "PBEsol": 0.26, "r²SCAN": 0.43, "RPBE": 0.36}, {"member": "Ni"}, {"member": "Cu"}, {"member": "Rh", "PBEsol": 1.0}, {"member": "Pd"}, {"member": "Ag"}, {"member": "Ir"}, {"member": "Pt"}, {"member": "Au", "note": "Its record lists doubts."}]}]}